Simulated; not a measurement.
{"series": "Pairs of N on a site of O with a defect on a site of Hf in zircon-type HfSiO4, at the charge -2", "what_changes": "the partner", "about": "These values are gathered from the members' own records, and the series may have further members that aren't given here. A pair of members is compared in the methods that have both. The methods disagree on it if two put it in opposite orders, each by more than any stated margin, and it's otherwise too close to tell if one is within that margin. Signs are counted likewise. A percentage is null where the mean size is within the margin. Agreement between methods doesn't show that they're right.", "quantities": [{"quantity": "the relaxation volume with the Fermi level tied to the valence band's edge, in Å³", "methods_and_checks": ["Plane-wave PAW DFT, from supercells' stresses, with each method on its own lattice. Against measurements, and as a share of their mean size, HSE06 missed the volumes of 12 dopants in Si, Ge, GaAs and diamond by 20% on average, the pressure shifts of 16 levels in Si, Ge, GaAs and InP by 19%, and the traceless dipoles of 6 defects in Si and diamond by 26%, with every clear sign right. Most of those levels' shifts are largely the band's own. No other host was checked, and so no oxide or nitride."], "members": [{"member": "La on a site of Hf", "note": "In the search this pair lay above its separated parts at every Fermi level, so it isn't bound, and would last only while they can't move.", "HSE06": 21.8, "DD-r²SCAN": 21.6, "r²SCAN": 22.0}, {"member": "Y on a site of Hf", "note": "In the search this pair lay above its separated parts at every Fermi level, so it isn't bound, and would last only while they can't move.", "HSE06": 13.0, "DD-r²SCAN": 12.8, "r²SCAN": 13.1}], "agreement": {"margin": 0.7, "all methods": {"on_each_member's_sign": {"agree": 2, "disagree": 0}, "on_each_pair's_order": {"agree": 1, "disagree": 0}}, "DD-r²SCAN against HSE06": {"on_each_member's_sign": {"agree": 2, "disagree": 0}, "on_each_pair's_order": {"agree": 1, "disagree": 0}, "mean_difference": -0.2, "mean_absolute_difference_as_percent_of_the_mean_size": 1.1, "mean_absolute_difference_in_changes_between_members_as_percent_of_their_mean_size": 0.0}, "r²SCAN against HSE06": {"on_each_member's_sign": {"agree": 2, "disagree": 0}, "on_each_pair's_order": {"agree": 1, "disagree": 0}, "mean_difference": 0.15, "mean_absolute_difference_as_percent_of_the_mean_size": 0.9, "mean_absolute_difference_in_changes_between_members_as_percent_of_their_mean_size": 1.1}}}]}